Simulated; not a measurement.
{"formula": "La3RuAl3Sn2", "space_group": "P-62m", "property": "plasma frequency and Fermi velocity", "method": {"name": "r²SCAN", "program": "The DFT code and BoltzTraP2 26.3.1", "known_error": "In our tests on 28 metals, its plasma frequencies missed the measured ones by 13% in the median and were mostly too high, most of all in the magnets Fe and FeSn, at 1.7 and 2.6 times the measured."}, "notes": ["BoltzTraP2 interpolated the bands from 209 irreducible k-points. The sums over the Fermi surface are at 300 K, without spin–orbit coupling. The plasma frequency is Drude's, unscreened. All electrons are taken to have one mean free path λ, which isn't calculated. Correlations that make electrons heavier are left out."], "structure": {"cell": {"a": 7.513, "c": 4.572}, "sites": [["La", "3f", 0.3889, 0, 0], ["Ru", "1a", 0, 0, 0], ["Al", "3g", 0.7902, 0, 0.5], ["Sn", "2d", "1/3", "2/3", 0.5]], "relaxed_in": "r²SCAN", "starting_structure": "a guess, made by putting other elements into a known structure and scaling its cell"}, "values": {"plasma_frequency_eV": 2.39, "rms_fermi_velocity_1e5_m_per_s": 3.44, "resistivity_times_mean_free_path_1e-16_ohm_m2": 32.2, "lowest_plasma_frequency_eV": 2.38, "highest_plasma_frequency_eV": 2.41, "resistivity_times_mean_free_path_along_best_axis_1e-16_ohm_m2": 27.6, "resistivity_times_mean_free_path_along_worst_axis_1e-16_ohm_m2": 35.2}, "ground_state": {"method": "r²SCAN", "program": "dft", "energy_above_hull_meV_per_atom": 113, "magnetic_order": "none"}, "notes_on_the_results": {"notes": ["The plasma frequency is 2.38 eV in the ab plane and 2.41 along c, with a root mean square of 2.39. On their own k-mesh, these sums have 0.46 states per eV and atom at the Fermi level.", "The resistivity times λ is 35.2 × 10⁻¹⁶ Ω m² in the ab plane and 27.6 along c, with a harmonic mean of 32.2."]}, "run_times": {"this_property": ["r²SCAN single point with band energies (9 atoms, 243 k-points, bands at 42 k-points): 27 s on 4 vCPUs (AMD EPYC).", "r²SCAN single point with band energies, 4 runs (9 atoms, 243 k-points): from 13 s (bands at 96 k-points) to 26 s (bands at 320 k-points) on 16 vCPUs (AMD EPYC), summing to 74 s.", "BoltzTraP2, band interpolation and Boltzmann transport, 3 runs (9 atoms, 6 bands): from 2 s (42 irreducible k-points) to 3 s (209 irreducible k-points) on 4 vCPUs (AMD EPYC), summing to 8 s.", "Together these used 22 vCPU-minutes."]}}